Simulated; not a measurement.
{"property": "how strain changes a point defect's energies", "host": "silicon", "formula": "Si", "defect": "an interstitial Ca", "symbol": "Ca_i", "method": "Plane-wave PAW DFT, in a supercell of 256 sites with one k-point away from Γ, Gaussian smearing of 0.01 eV and no symmetry, at 0 K and without vibrations, dispersion or spin–orbit coupling. Each charge starts from its own lowest site, structure and spin, which a search of many sites, rebonded shapes and random moves had found in r²SCAN and HSE06, without strain. Other low shapes or spins were tried again here, and any that came lower was taken. HSE06 relaxed the atoms to 0.005 eV/Å without strain, and to 0.01 at each strain of the series. DD-r²SCAN and r²SCAN each moved the atoms again, without strain. Each method has its own lattice and elastic constants, and its cutoff's middle is 390 eV in HSE06, 450 eV in DD-r²SCAN and 450 eV in r²SCAN. DD-r²SCAN is a dielectric-dependent global hybrid on r²SCAN, whose 8.5% of exact exchange is the inverse of r²SCAN's optical permittivity. G₀W₀ gives only the slope of the host's gap, on r²SCAN's orbitals and lattice and among 6×6×6 k-points, and warned that its gap or screening isn't converged. Each relaxed cell was searched for lower electronic states, with an open shell's net spin held. A strained one starts from the unstrained structure and magnetic order, so another form may come lower under strain. Dipoles come from the stress less the perfect supercell's, averaged over the defect's own symmetry. Charged formation energies have Kumagai and Oba's correction, with r²SCAN's static permittivity and its slope in the strain. Their dipoles take the band edge's own slope, in place of the program's estimated offset.", "known_error": "Against measurements, and as a share of their mean size, HSE06 missed the volumes of 12 dopants in Si, Ge, GaAs and diamond by 20% on average, the pressure shifts of 16 levels in Si, Ge, GaAs and InP by 19%, and the traceless dipoles of 6 defects in Si and diamond by 26%, with every clear sign right. Most of those levels' shifts are largely the band's own. No other host was checked, and so no oxide or nitride.", "definitions": "Strain and stress are positive in tension. The conventional cell's a lies along x and its b in the plane of x and y, and tensors are listed as xx, yy, zz, yz, xz and xy. The elastic dipole is minus the formation energy's slope in the strain, with the atoms' chemical potentials fixed. The relaxation volume is that energy's slope in the pressure, where 1 Å³ is 6.24 meV/GPa. It's the crystal's change of volume at a fixed number of sites. An atom's listed neighbours are only its nearest, and may leave out bonds that are over about a tenth longer. A charged defect's values depend on where its electrons go, and have the Fermi level tied to the valence band's top unless they name the conduction band. Where a strain splits either edge, dipoles and slopes take its mean, while the series takes the highest valence state and the lowest conduction one. Under biaxial strain the crystal is a film on the named plane with a free face, and under uniaxial stress a bar along the named direction with free sides, both by linear elasticity. Slopes are for the printed orientation under each equivalent plane or direction. The series takes at each sign the one that lowers the energy most, as if the defect could turn. Each charge is oriented and turned by itself, so the difference of two charges' printed slopes needn't be a level's.", "notes": ["At the charge 0: Another spin lay close in the search, so the spin is uncertain.", "At a biaxial strain of +1% in HSE06, the charge +1 may have changed its form, as its energy is 19 meV lower than the stresses account for.", "At a biaxial strain of -1% in HSE06, the charge 0 may have changed its form, as its energy is 24 meV lower than the stresses account for.", "At a biaxial strain of +1% in HSE06, the charge 0 may have changed its form, as its energy is 16 meV lower than the stresses account for.", "At a biaxial strain of +2% in HSE06, the charge 0 may have changed its form, as its energy is 66 meV lower than the stresses account for."], "host_crystal": {"space_group": "Fd-3m", "a_b_c_Å": {"HSE06": [5.439, 5.439, 5.439], "DD-r²SCAN": [5.438, 5.438, 5.438], "r²SCAN": [5.444, 5.444, 5.444]}, "volume_per_atom_Å3": {"HSE06": 20.11, "DD-r²SCAN": 20.1, "r²SCAN": 20.17}, "bulk_modulus_GPa": {"HSE06": 98, "DD-r²SCAN": 99, "r²SCAN": 97}, "elastic_constants_in_HSE06_GPa": {"C11": 169, "C12": 63, "C44": 81}, "band_gap_eV": {"HSE06": 1.14, "DD-r²SCAN": 1.13, "r²SCAN": 0.77}, "gap_under_pressure_meV_per_GPa": {"HSE06": -17.8, "DD-r²SCAN": -17.0, "r²SCAN": -17.7, "G₀W₀": -15.4}, "dipole_to_add_per_unit_charge_for_the_conduction_band_in_HSE06_eV": [-1.7, -1.7, -1.7, 0.0, 0.0, 0.0]}, "states": [{"charge": 2, "net_spin_μB": 0, "structure_in_HSE06": {"point_group_within_0.04_Å": "-43m", "in_words": "One Ca lies between the sites, with 4 Si at 2.57 Å and 6 Si at 2.83 Å.", "nearest_atoms_Å": ["Ca 0.00 0.00 0.00", "Si -1.49 -1.49 -1.49", "Si 1.49 -1.49 1.49", "Si 1.49 1.49 -1.49", "Si -1.49 1.49 1.49", "Si 0.00 0.00 2.83", "Si 0.00 -2.83 0.00", "Si 0.00 0.00 -2.83", "Si 2.83 0.00 0.00", "Si 0.00 2.83 0.00", "Si -2.83 0.00 0.00"]}, "Bader_charges_and_volumes_in_HSE06": "Ca +1.18 e and 11.2 Å³", "elastic_dipole_eV": {"HSE06": [14.7, 14.7, 14.7, 0.0, 0.0, 0.0], "DD-r²SCAN": [15.0, 15.0, 15.0, 0.0, 0.0, 0.0], "r²SCAN": [14.9, 14.9, 14.9, 0.0, 0.0, 0.0]}, "relaxation_volume_Å3": {"HSE06": 24.0, "DD-r²SCAN": 24.3, "r²SCAN": 24.6}, "relaxation_volume_with_the_Fermi_level_at_the_conduction_band_Å3": {"HSE06": 18.3, "DD-r²SCAN": 18.9, "r²SCAN": 19.0}, "slopes_of_the_formation_energy": {"meV_per_%_of_biaxial_strain": {"(0 0 1), (0 1 0), (1 0 0)": {"HSE06": -185, "DD-r²SCAN": -190, "r²SCAN": -188}}, "meV_per_%_of_strain_under_uniaxial_stress": {"[1 1 0], [1 -1 0], [1 0 -1], [0 1 1], [1 0 1], [0 1 -1]": {"HSE06": -86, "DD-r²SCAN": -89, "r²SCAN": -88}}}}, {"charge": 1, "net_spin_μB": 1, "structure_in_HSE06": {"point_group_within_0.04_Å": "3m", "in_words": "One Ca lies between the sites, with 4 Si at 2.54 to 2.58 Å and 6 Si at 2.81 to 2.83 Å.", "nearest_atoms_Å": ["Ca 0.00 0.00 0.00", "Si -1.47 1.47 1.47", "Si -1.48 -1.49 -1.49", "Si 1.49 1.48 -1.49", "Si 1.49 -1.49 1.48", "Si 2.81 -0.02 -0.03", "Si 0.02 -0.02 -2.81", "Si 0.02 -2.81 -0.02", "Si 0.03 -0.03 2.83", "Si -2.83 -0.03 -0.03", "Si 0.03 2.83 -0.03"]}, "Bader_charges_and_volumes_in_HSE06": "Ca +1.14 e and 11.3 Å³", "elastic_dipole_eV": {"HSE06": [12.9, 12.9, 12.9, -0.1, 0.1, 0.1], "DD-r²SCAN": [13.3, 13.3, 13.3, -0.1, 0.1, 0.1], "r²SCAN": [13.2, 13.2, 13.2, -0.1, 0.1, 0.1]}, "relaxation_volume_Å3": {"HSE06": 21.2, "DD-r²SCAN": 21.6, "r²SCAN": 21.8}, "relaxation_volume_with_the_Fermi_level_at_the_conduction_band_Å3": {"HSE06": 18.3, "DD-r²SCAN": 18.9, "r²SCAN": 19.0}, "slopes_of_the_formation_energy": {"meV_per_%_of_biaxial_strain": {"(0 0 1), (0 1 0), (1 0 0)": {"HSE06": -163, "DD-r²SCAN": -169, "r²SCAN": -167}}, "meV_per_%_of_strain_under_uniaxial_stress": {"[1 1 0], [1 0 1], [0 1 -1]": {"HSE06": -77, "DD-r²SCAN": -81, "r²SCAN": -80}, "[1 -1 0], [1 0 -1], [0 1 1]": {"HSE06": -75, "DD-r²SCAN": -78, "r²SCAN": -77}}}}, {"charge": 0, "net_spin_μB": 2, "structure_in_HSE06": {"point_group_within_0.04_Å": "3m", "in_words": "One Ca lies between the sites, with 4 Si at 2.55 to 2.58 Å and 6 Si at 2.81 to 2.83 Å. The largest moments, in μB, are 0.14 on Ca.", "nearest_atoms_Å": ["Ca 0.00 0.00 0.00", "Si -1.47 -1.47 -1.48", "Si 1.48 -1.47 1.47", "Si -1.47 1.48 1.47", "Si 1.49 1.49 -1.49", "Si 0.02 0.02 -2.81", "Si 0.02 2.81 -0.02", "Si 2.81 0.02 -0.02", "Si 0.02 -2.83 -0.02", "Si 0.02 0.02 2.83", "Si -2.83 0.02 -0.02"]}, "Bader_charges_and_volumes_in_HSE06": "Ca +1.12 e and 11.3 Å³", "elastic_dipole_eV": {"HSE06": [11.2, 11.2, 11.2, -0.3, -0.3, 0.3], "DD-r²SCAN": [11.6, 11.6, 11.6, -0.4, -0.4, 0.4], "r²SCAN": [11.5, 11.5, 11.5, -0.4, -0.4, 0.4]}, "relaxation_volume_Å3": {"HSE06": 18.3, "DD-r²SCAN": 18.8, "r²SCAN": 19.0}, "slopes_of_the_formation_energy": {"meV_per_%_of_biaxial_strain": {"(0 0 1), (0 1 0), (1 0 0)": {"HSE06": -141, "DD-r²SCAN": -147, "r²SCAN": -145}}, "meV_per_%_of_strain_under_uniaxial_stress": {"[1 1 0], [1 0 -1], [0 1 -1]": {"HSE06": -69, "DD-r²SCAN": -74, "r²SCAN": -72}, "[1 -1 0], [0 1 1], [1 0 1]": {"HSE06": -62, "DD-r²SCAN": -64, "r²SCAN": -64}}}}], "levels": [{"transition": "(+2/+1)", "above_the_valence_band_eV": {"HSE06": 0.9, "DD-r²SCAN": 0.82, "r²SCAN": 0.58}, "growth_of_its_distance_from_the_valence_band_meV_per_GPa": {"HSE06": -18, "DD-r²SCAN": -17, "r²SCAN": -18}, "growth_of_its_distance_from_the_conduction_band_meV_per_GPa": {"HSE06": 0, "DD-r²SCAN": 0, "r²SCAN": 0}}, {"transition": "(+1/0)", "notes": ["In r²SCAN it lies outside the gap."], "above_the_valence_band_eV": {"HSE06": 1.13, "DD-r²SCAN": 1.06, "r²SCAN": 0.8}, "growth_of_its_distance_from_the_valence_band_meV_per_GPa": {"HSE06": -18, "DD-r²SCAN": -17, "r²SCAN": -18}, "growth_of_its_distance_from_the_conduction_band_meV_per_GPa": {"HSE06": 0, "DD-r²SCAN": 0, "r²SCAN": 0}}], "agreement_of_the_methods": "Each of the defect's volumes and slopes has 3 methods. Of the 15 that aren't close to zero, they agree on every sign, and their range is a median 3% of the largest size. They agree on the order of the charges' volumes.", "series_in_HSE06": {"hydrostatic_pressure": {"volume_change_%": [-1.5, 0.0, 1.5], "pressure_GPa": [1.52, 0.0, -1.42], "band_gap_eV": [1.109, 1.136, 1.162], "charge_+2": {"change_in_formation_energy_meV": [224, 0, -216], "the_same_at_the_conduction_band_meV": [170, 0, -164], "mean_distance_from_Ca_to_its_10_nearest_Si_Å": [2.711, 2.725, 2.739]}, "charge_+1": {"change_in_formation_energy_meV": [197, 0, -191], "the_same_at_the_conduction_band_meV": [170, 0, -165], "mean_distance_from_Ca_to_its_10_nearest_Si_Å": [2.706, 2.719, 2.733]}, "charge_0": {"change_in_formation_energy_meV": [170, 0, -165], "mean_distance_from_Ca_to_its_10_nearest_Si_Å": [2.701, 2.715, 2.729]}, "(+2/+1)_above_the_valence_band_eV": [0.87, 0.897, 0.922], "(+1/0)_above_the_valence_band_eV": [1.107, 1.135, 1.161]}, "biaxial_strain_on_(0 0 1)_unless_another_is_named": {"strain_%": [-2.0, -1.0, 0.0, 1.0, 2.0], "stress_GPa": [-3.92, -1.9, 0.0, 1.8, 3.49], "volume_change_per_unit_strain": 1.26, "band_gap_eV": [0.89, 1.015, 1.136, 0.965, 0.799], "rise_of_the_valence_top_beyond_its_mean_slope_meV": [97, 46, 0, 86, 169], "what_spin–orbit_coupling_would_add_to_that_rise_meV": [0, 0, 0, -14, -16], "charge_+2": {"change_in_formation_energy_meV": [573, 279, 0, -10, -19], "the_same_at_the_conduction_band_meV": [81, 37, 0, -352, -693], "mean_distance_from_Ca_to_its_10_nearest_Si_Å": [2.702, 2.713, 2.725, 2.737, 2.748]}, "charge_+1": {"change_in_formation_energy_meV": [360, 177, 0, -130, -279], "the_same_at_the_conduction_band_meV": [114, 56, 0, -301, -616], "mean_distance_from_Ca_to_its_10_nearest_Si_Å": [2.697, 2.708, 2.719, 2.731, 2.743]}, "charge_0": {"change_in_formation_energy_meV": [147, 78, 0, -175, -474], "mean_distance_from_Ca_to_its_10_nearest_Si_Å": [2.693, 2.704, 2.715, 2.727, 2.742]}, "(+2/+1)_above_the_valence_band_eV": [0.684, 0.796, 0.897, 0.777, 0.638], "(+1/0)_above_the_valence_band_eV": [0.921, 1.035, 1.135, 1.09, 0.939], "notes": ["At -2%, -1%, +1% and +2%, (+1/0) lies in the conduction band, so the charge 0 isn't stable in the gap there, though the supercell holds it."]}, "uniaxial_stress_along_[1 1 0]_unless_another_is_named": {"strain_%": [-1.0, 0.0, 1.0], "stress_GPa": [-1.76, 0.0, 1.7], "volume_change_per_unit_strain": 0.59, "band_gap_eV": [1.027, 1.136, 1.048], "rise_of_the_valence_top_beyond_its_mean_slope_meV": [74, 0, 40], "what_spin–orbit_coupling_would_add_to_that_rise_meV": [-13, 0, -5], "charge_+2": {"change_in_formation_energy_meV": [234, 0, -7], "the_same_at_the_conduction_band_meV": [16, 0, -183], "mean_distance_from_Ca_to_its_10_nearest_Si_Å": [2.72, 2.725, 2.73]}, "charge_+1": {"direction": ["[1 -1 0]", null, "[1 1 0]"], "change_in_formation_energy_meV": [136, 0, -75], "the_same_at_the_conduction_band_meV": [26, 0, -163], "mean_distance_from_Ca_to_its_10_nearest_Si_Å": [2.714, 2.719, 2.726]}, "charge_0": {"direction": ["[1 -1 0]", null, "[1 1 0]"], "change_in_formation_energy_meV": [42, 0, -113], "mean_distance_from_Ca_to_its_10_nearest_Si_Å": [2.71, 2.715, 2.722]}, "(+2/+1)_above_the_valence_band_eV": [0.798, 0.897, 0.829], "(+1/0)_above_the_valence_band_eV": [1.041, 1.135, 1.097], "notes": ["At -1% and +1%, (+1/0) lies in the conduction band, so the charge 0 isn't stable in the gap there, though the supercell holds it."]}}, "run_times": ["HSE06 relaxation and search for lower states of the perfect supercell, in the DFT code (256 atoms): 30 s on one H200.", "HSE06 relaxation and search for lower states, in the DFT code, 5 runs (257 atoms): 34 to 91 s each on one H200.", "HSE06 relaxations and searches for lower states under strain of the perfect supercell, in the DFT code, 2 runs (256 atoms): 59 to 105 s each on one H100.", "HSE06 relaxations and searches for lower states under strain of the perfect supercell, in the DFT code, 2 runs (256 atoms): 61 to 65 s each on one H200.", "HSE06 relaxations and searches for lower states under strain, in the DFT code, 3 runs (257 atoms): 216 to 287 s each on one H200.", "r²SCAN relaxation and search for lower states of the perfect supercell, in the DFT code (256 atoms): 158 s on 16 vCPUs (AMD EPYC).", "r²SCAN relaxation, in the DFT code, 3 runs (257 atoms): 174 to 337 s each on 8 vCPUs (AMD EPYC, Intel Xeon).", "HSE06 relaxation, in the DFT code, 2 runs (257 atoms): 13 to 21 s each on one H200.", "DD-r²SCAN relaxation and search for lower states of the perfect supercell, in the DFT code (256 atoms): 47 s on one H200.", "DD-r²SCAN relaxation and search for lower states, in the DFT code, 3 runs (257 atoms): 46 to 92 s each on one H200.", "r²SCAN relaxation and search for lower states, in the DFT code, 3 runs (257 atoms): 146 to 1,275 s each on 16 vCPUs (AMD EPYC, Intel Xeon)."]}